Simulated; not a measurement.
{"formula": "V6InSi", "space_group": "Pm-3", "property": "Bader charges", "method": {"name": "r²SCAN, with Bader's analysis of the density", "program": "our DFT code", "known_error": "In our tests on over 100 crystals, our DFT code's and VASP's mean charges of an element differed by 0.01 e in the median, and by about 0.3 e at most, in perchlorates, where our DFT code's match a calculation with all the electrons."}, "notes": ["A Bader charge is not an oxidation state: in a salt it's usually smaller, and in an alloy it also counts how the atoms share the space.", "Our own script averages the atoms' charges, and gives any maximum of the density on a bond between two like atoms of a non-metal or metalloid to those atoms.", "Electrons between the atoms, as in an electride, count as an atom's unless the density has a maximum there.", "The remaining notes are on the crystal's structure and ground state.", "r²SCAN can give a metal moments that are too large, or that the real one lacks, and can choose the wrong order."], "caution": "The crystal's structure or ground state is in some doubt; see the notes after the results.", "structure": {"cell": {"a": 4.83}, "sites": [["V", "6f", 0.2655, 0, 0.5], ["In", "1a", 0, 0, 0], ["Si", "1b", 0.5, 0.5, 0.5]], "relaxed_in": "r²SCAN", "starting_structure": "a guess, made by putting other elements into a structure that a learned potential had relaxed, and scaling its cell"}, "values": {"mean_charges_e": {"V": 0.43, "In": -1.18, "Si": -1.41}, "mean_basin_volumes_Å3": {"V": 12.3, "In": 20.3, "Si": 18.5}}, "ground_state": {"method": "r²SCAN", "program": "our DFT code", "energy_above_hull_meV_per_atom": 105, "magnetic_order": "antiferromagnetic", "kind_of_order_is_decided_in_this_method": false}, "notes_on_the_results": {"notes": ["The remaining notes are on the crystal's structure and ground state.", "The magnetic order is undecided, since the lowest states are too close to rank with confidence.", "In its magnetic order, a distortion strains the crystal by up to 0.7% and shifts atoms by up to 0.02 Å, which is averaged out in the structure that is given."]}, "run_times": {"this_property": ["Our DFT code, r²SCAN single point with Bader charges (16 atoms, 432 k-points, spin-polarised): 1.9 min on 16 vCPUs (AMD EPYC)."]}}